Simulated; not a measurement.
{"property": "wetting of a surface by a metal: the energies of its first pseudomorphic layers", "metal": "Ru", "substrate": "Mo(100)", "series": ["Whole layers on Mo(100), by the metal", "Whole layers of Ru, by the substrate"], "slab": "The slab was cut from the bulk crystal, and its lowest 2 atoms are held. Its cell has 10 atoms.", "method": "Plane-wave PAW DFT, with a dipole correction, a 15×15 k-mesh and 0.15 eV of Gaussian smearing, from which the energies are extrapolated to none. r²SCAN+rVV10 (cutoff 450 eV) chose the structures. PBEsol (420 eV), rev-vdW-DF2 (420 eV) and RPBE (420 eV) relaxed those again wherever they give a value, with no wider search. Each of these has its own lattice constant. In the DFT code each final energy had a search for lower electronic states with collinear spins, which doesn't try every magnetic order. There is no spin–orbit, zero-point or thermal term, and no vibrations were calculated. The free atom is in each method's lowest state, which needn't be the real atom's.", "search": "Each layer has one atom in the face's smallest cell. It was relaxed from each deep hollow of the best stack so far. Each method then relaxed the best again from a shifted start with no symmetry, while the other places may be saddles. The buried layer began as the first, with its atom and the substrate's top one swapped. The face's smallest cell allows nothing with a longer period, such as a slightly denser or looser layer, a dislocation, a ripple, or an alloy or antiferromagnetic order within a layer, any of which could lie lower. The clean face is unreconstructed too, which favours wetting where the real one reconstructs.", "definitions": "A layer's energy is the best stack's with it less the best without it, for each atom, over the unstrained bulk metal. If the first is negative, a whole layer is lower than large islands on this bare surface, so the metal wets it in equilibrium. If it's positive, this pseudomorphic layer alone doesn't wet.", "known_errors": "This method missed our own mark against measurements. In r²SCAN+rVV10 the first layer's sign gave the observed growth in 29 of 35 pairs, and wrongly said 'wets' in 1 and 'does not wet' in 5, while guessing that metals alone are wetted gets 29. Most of the latter misses are cobalt's. Real growth needn't be in equilibrium, and no nitride or carbide was among those pairs. On twelve of their own faces, metals' layers, which should be zero, were within 0.04 eV of it (about 1% of their cohesive energies). The smallest cell can hold a layer that isn't stable. Growing a stack layer by layer can miss a lower one. ", "doubts": ["Some of these results are doubtful; see the notes after them."], "layers'_energies_over_the_bulk_metal_eV": {"layer 1": {"r²SCAN+rVV10": -0.47, "PBEsol": -0.39, "rev-vdW-DF2": -0.41, "RPBE": -0.47}, "layer 2": {"r²SCAN+rVV10": 0.92, "PBEsol": 0.94, "rev-vdW-DF2": 0.91, "RPBE": 0.88}, "layer 3": {"r²SCAN+rVV10": 0.44, "PBEsol": 0.55, "rev-vdW-DF2": 0.51, "RPBE": 0.47}}, "agreement_on_the_sign": {"layer 1": "all 4 methods agree", "layer 2": "all 4 methods agree", "layer 3": "all 4 methods agree"}, "first_layer's_change_of_the_surface_energy_J_per_m2": {"r²SCAN+rVV10": -0.76, "PBEsol": -0.63, "rev-vdW-DF2": -0.66, "RPBE": -0.75}, "first_layer's_binding_against_free_atoms_eV": {"r²SCAN+rVV10": 7.14, "PBEsol": 8.16, "rev-vdW-DF2": 7.57, "RPBE": 6.45}, "first_layer_buried_under_the_substrate's_top_layer_over_lying_on_it_eV": {"r²SCAN+rVV10": 0.89, "PBEsol": 0.81, "rev-vdW-DF2": 0.81, "RPBE": 0.84}, "free_atom's_unpaired_electrons": {"r²SCAN+rVV10": 4.0, "PBEsol": 4.0, "rev-vdW-DF2": 4.0, "RPBE": 4.0}, "bulk_metal_cohesive_energy_eV": {"r²SCAN+rVV10": 6.67, "PBEsol": 7.77, "rev-vdW-DF2": 7.16, "RPBE": 5.98}, "in_r²SCAN+rVV10": {"surface_cell_ang": [[3.143, 0.0], [0.0, 3.143]], "bulk_metal": "hcp, with a = 2.697 Å and c = 4.253 Å", "principal_strains_of_the_layers_percent": {"against bcc (100) at the same volume per atom": [5.1, 5.1]}, "clean_slab": {"work_function_eV": 3.92}, "with 1 layer": {"neighbours_beneath_from_the_first_layer_up": ["4 Mo at 2.53 Å and 1 Mo at 2.85 Å, and straight above Mo at a depth of 2.85 Å"], "bader_charges_from_the_first_layer_up_e": [-0.62], "Hirshfeld_moments_from_the_first_layer_up_muB": [0.0], "top_layer's_d_band_centre_within_-10_to_8_eV_of_the_Fermi_level_eV": -1.56, "work_function_eV": 4.43, "atoms_ang": ["Mo 0.000 0.000 2.000", "Mo 1.572 1.572 3.572", "Mo 0.000 0.000 5.116", "Mo 1.572 1.572 6.705", "Mo 0.000 0.000 8.265", "Mo 1.572 1.572 9.852", "Mo 0.000 0.000 11.398", "Mo 1.572 1.572 13.015", "Mo 0.000 0.000 14.543", "Mo 1.572 1.572 16.186", "Ru 3.144 3.144 17.390"]}, "with 2 layers": {"neighbours_beneath_from_the_first_layer_up": ["4 Mo at 2.70 Å and 1 Mo at 3.07 Å, and straight above Mo at a depth of 3.07 Å", "4 Ru at 2.49 Å and 1 Mo at 2.67 Å, and straight above Mo at a depth of 2.67 Å"], "bader_charges_from_the_first_layer_up_e": [-0.25, -0.16], "Hirshfeld_moments_from_the_first_layer_up_muB": [-0.77, -0.66], "top_layer's_d_band_centre_within_-10_to_8_eV_of_the_Fermi_level_eV": -1.46, "work_function_eV": 4.53, "atoms_ang": ["Mo 0.000 0.000 2.000", "Mo 1.572 1.572 3.572", "Mo 0.000 0.000 5.132", "Mo 1.573 1.573 6.698", "Mo 0.002 0.002 8.283", "Mo 1.574 1.574 9.839", "Mo 0.004 0.004 11.427", "Mo 1.576 1.576 12.982", "Mo 0.005 0.005 14.584", "Mo 1.577 1.577 16.112", "Ru 3.148 3.148 17.652", "Ru 4.720 4.720 18.780"]}, "with 3 layers": {"neighbours_beneath_from_the_first_layer_up": ["4 Mo at 2.63 Å and 1 Mo at 3.00 Å, and straight above Mo at a depth of 3.00 Å", "4 Ru at 2.70 Å and 1 Mo at 2.96 Å, and straight above Mo at a depth of 2.96 Å", "4 Ru at 2.49 Å and 1 Ru at 2.67 Å, and straight above Ru at a depth of 2.67 Å"], "bader_charges_from_the_first_layer_up_e": [-0.39, -0.02, -0.07], "Hirshfeld_moments_from_the_first_layer_up_muB": [-0.59, -0.88, -0.77], "top_layer's_d_band_centre_within_-10_to_8_eV_of_the_Fermi_level_eV": -1.55, "work_function_eV": 4.07, "atoms_ang": ["Mo 0.000 0.000 2.000", "Mo 1.572 1.572 3.572", "Mo 0.000 0.000 5.122", "Mo 1.572 1.572 6.704", "Mo 0.000 0.000 8.273", "Mo 1.572 1.572 9.849", "Mo 0.000 0.000 11.408", "Mo 1.572 1.572 13.000", "Mo 0.001 0.001 14.556", "Mo 1.572 1.572 16.141", "Ru 3.144 3.144 17.556", "Ru 4.716 4.716 19.097", "Ru 6.288 6.288 20.223"]}, "with the buried layer": {"top_atoms_ang": ["Mo 1.574 1.574 13.018", "Mo 0.000 0.000 14.491", "Ru 1.620 1.620 16.188", "Mo 3.112 3.112 17.362"]}}, "notes_on_the_results": {"doubts": ["The clean slab is magnetic in r²SCAN+rVV10, which may be an artefact, and the energies there include whatever of that magnetism the metal quenches."]}, "run_times": ["r²SCAN+rVV10 relaxation of a bulk metal in the DFT code, 2 runs (1 to 2 atoms): 9 to 12 s each on 8 vCPUs (AMD EPYC).", "r²SCAN+rVV10 relaxation of a clean slab (10 atoms): 305 s on 16 vCPUs (AMD EPYC).", "r²SCAN+rVV10 relaxation of whole layers, with the search for lower states, in the DFT code, 4 runs (11 to 13 atoms): 343 to 554 s each on 8 vCPUs (AMD EPYC).", "r²SCAN+rVV10 relaxation of whole layers from a shifted start, with no symmetry, in the DFT code, 8 runs (11 to 13 atoms): 123 to 321 s each on 8 vCPUs (AMD EPYC).", "PBEsol relaxation of a bulk metal in the DFT code, 2 runs (1 to 2 atoms): 7 to 8 s each on 8 vCPUs (AMD EPYC).", "PBEsol relaxation of a clean slab (10 atoms): 18 s on 16 vCPUs (AMD EPYC).", "PBEsol relaxation of whole layers, with the search for lower states, in the DFT code, 4 runs (11 to 13 atoms): 86 to 138 s each on 8 vCPUs (AMD EPYC).", "PBEsol relaxation of whole layers from a shifted start, with no symmetry, in the DFT code, 4 runs (11 to 13 atoms): 40 to 62 s each on 8 vCPUs (AMD EPYC).", "rev-vdW-DF2 relaxation of a bulk metal in the DFT code, 2 runs (1 to 2 atoms): 7 to 9 s each on 8 vCPUs (AMD EPYC).", "rev-vdW-DF2 relaxation of a clean slab (10 atoms): 24 s on 16 vCPUs (AMD EPYC).", "rev-vdW-DF2 relaxation of whole layers, with the search for lower states, in the DFT code, 4 runs (11 to 13 atoms): 101 to 131 s each on 8 vCPUs (AMD EPYC).", "rev-vdW-DF2 relaxation of whole layers from a shifted start, with no symmetry, in the DFT code, 4 runs (11 to 13 atoms): 47 to 114 s each on 8 vCPUs (AMD EPYC).", "RPBE relaxation of a bulk metal in the DFT code, 2 runs (1 to 2 atoms): 7 to 8 s each on 8 vCPUs (AMD EPYC).", "RPBE relaxation of a clean slab (10 atoms): 20 s on 16 vCPUs (AMD EPYC).", "RPBE relaxation of whole layers, with the search for lower states, in the DFT code, 4 runs (11 to 13 atoms): 100 to 279 s each on 8 vCPUs (AMD EPYC).", "RPBE relaxation of whole layers from a shifted start, with no symmetry, in the DFT code, 4 runs (11 to 13 atoms): 46 to 91 s each on 8 vCPUs (AMD EPYC).", "r²SCAN+rVV10 single point of a clean slab, with the search for lower states, in the DFT code (10 atoms): 146 s on 16 vCPUs (AMD EPYC).", "r²SCAN+rVV10 states of a free atom in the DFT code (1 atoms): 40 s on 8 vCPUs (AMD EPYC).", "PBEsol single point of a clean slab, with the search for lower states, in the DFT code (10 atoms): 52 s on 16 vCPUs (AMD EPYC).", "PBEsol states of a free atom in the DFT code (1 atoms): 14 s on 8 vCPUs (AMD EPYC).", "rev-vdW-DF2 single point of a clean slab, with the search for lower states, in the DFT code (10 atoms): 54 s on 16 vCPUs (AMD EPYC).", "rev-vdW-DF2 states of a free atom in the DFT code (1 atoms): 24 s on 8 vCPUs (AMD EPYC).", "RPBE single point of a clean slab, with the search for lower states, in the DFT code (10 atoms): 62 s on 16 vCPUs (AMD EPYC).", "RPBE states of a free atom in the DFT code (1 atoms): 16 s on 8 vCPUs (AMD EPYC)."]}